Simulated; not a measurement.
{"formula": "LaAlS3", "space_group": "Pna2_1", "property": "effective masses", "method": {"name": "r²SCAN without spin–orbit coupling or phonons, as the bare bands' conductivity masses, averaged over each edge's carriers at 300 K", "program": "The DFT code and BoltzTraP2 26.3.1", "known_error": "We have no test on bands as narrow as its holes', whose masses depend strongly on the functional, and whose real carriers often hop as small polarons, while in our tests the electrons' masses of 12 semiconductors were 8% off HSE06's."}, "notes": ["A carrier's mass is the harmonic mean over directions.", "The distance to the next band is the least at one k-point, among the states within 0.1 eV of the edge.", "Values are capped at 50 mₑ. A heavier mass is only rough, and the interpolation's noise can make it far too light.", "Coordinates of k are in the reciprocal axes of the conventional cell.", "The remaining notes are on the crystal's structure and ground state.", "The gap in r²SCAN is typically 20 to 30% too narrow, by our tests."], "values": {"electron_mass_mₑ": 2.0, "electron_masses_by_direction_mₑ": {"along c": 1.2, "along a": 1.5, "along b": "over 50"}, "electron_density_of_states_mass_mₑ": 2.8, "effective_density_of_conduction_states_at_300_K_per_cm3": 1.2e+20, "conduction_bottom_at": "zone-boundary point k = (0.5, 0, 0)", "distance_to_the_next_conduction_band_eV": 0.0, "hole_mass_mₑ": 3.3, "hole_masses_by_direction_mₑ": {"along c": 2.2, "along a": 3.0, "along b": 8.6}, "hole_density_of_states_mass_mₑ": 3.8, "effective_density_of_valence_states_at_300_K_per_cm3": 1.8e+20, "valence_top_at": "near k = (0.16, 0, 0)", "distance_to_the_next_valence_band_eV": 0.0}, "structure": {"cell": {"a": 10.437, "b": 21.994, "c": 6.107}, "sites": [["La", "4a", 0.0213, 0.2433, 0], ["La", "4a", 0.2, 0.558, 0.4882], ["La", "4a", 0.2451, 0.919, 0.4911], ["Al", "4a", 0.0226, 0.372, 0.5498], ["Al", "4a", 0.0267, 0.0959, 0.3813], ["Al", "4a", 0.2285, 0.2328, 0.5079], ["S", "4a", 0.0132, 0.3705, 0.19], ["S", "4a", 0.0296, 0.194, 0.5088], ["S", "4a", 0.0324, 0.1092, 0.0113], ["S", "4a", 0.0347, 0.462, 0.7171], ["S", "4a", 0.1449, 0.6749, 0.2213], ["S", "4a", 0.1677, 0.9421, 0.956], ["S", "4a", 0.1864, 0.3179, 0.7049], ["S", "4a", 0.2099, 0.0483, 0.4632], ["S", "4a", 0.2284, 0.7626, 0.6751]], "relaxed_in": "r²SCAN", "starting_structure": "a guess, made by putting other elements into another crystal's structure, and relaxing or resizing it with learned potentials"}, "ground_state": {"method": "r²SCAN", "program": "dft", "energy_above_hull_meV_per_atom": 2, "magnetic_order": "none"}, "notes_on_the_results": {"notes": ["Electrons, whose edge lies at the zone-boundary point k = (0.5, 0, 0): 1.20 mₑ along c, 1.51 along a and 62 along b, with a harmonic mean of 1.99. Their density-of-states mass, with all bands and valleys, is 2.78 mₑ. Two bands meet at the edge, to within 5 meV."]}, "run_times": {"this_property": ["r²SCAN single point with band energies, 7 runs (60 atoms, 8 k-points): from 15 s (bands at 1 k-point) to 7.8 min (bands at 320 k-points) on 16 vCPUs (AMD EPYC), summing to 24 min.", "BoltzTraP2, band interpolation and Boltzmann transport (60 atoms, 24 bands, 228 irreducible k-points): 7 s on 4 vCPUs (AMD EPYC).", "Together these used 6.5 vCPU-hours."]}}